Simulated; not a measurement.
{"material": "R-3m Sb₂Te₃(0001) on R-3 NiTiO₃(0001)", "family": "junctions of semiconductors and insulators", "design": {"substrate": "NiTiO3", "film": "Sb2Te3", "fit": 1}, "method": "One abrupt interface between two stoichiometric slabs in vacuum, at 0 K, with the film strained to the substrate. Indices are on the axes of each space group's standard setting. Each crystal was relaxed beforehand in r²SCAN+rVV10 in VASP. The learned potential PET-MAD ranked its faces and endings, and with D3 chose the arrangement, and but for magnetic metals and some other magnets set the film's thinning and inner displacements and each slab's far face, which DFT holds as they are. r²SCAN+rVV10 in our DFT code (PAW, 480 eV, dipole correction) relaxed up to 6 Å on each side of the interface, and the same atoms of each slab alone, for up to three pairs of endings. The values are those of the pair with the highest work of separation less the cost of its two cuts, which is the potential's less what the bare slabs gain in DFT. Band edges are those of the unstrained bulk crystals in HSE06, plus any spin–orbit shift, lined up by the atoms' potentials in each slab's middle, and followed to the interface along any field there. The spin–orbit shifts of Sb₂Te₃ are HSE06's own, on that build. They're how far the whole zone's edges move, against the mean potential, when the coupling is turned on.", "check_against_measurements": {"summary": "The valence offsets were compared with published measurements on 103 pairs, whatever face was measured, and the conduction offsets on 40, many of them derived from measured gaps. They were 0.91 and 0.93 eV off (root mean square). Half of the valence offsets were within 0.38 eV, but 19 missed by over 1 eV, and the worst by 3.9 eV. Sorted afterwards, those with a face that is said to be made neutral by a partly filled plane, or with a warning of a field, did no better than predicting no change, and those with a gap of over 6 eV were about 1.2 eV off. The work and the dipole are unchecked. About a fifth of the library was added after this comparison: most of its magnets, ordered alloys and semimetals, every crystal of over 24 atoms, and those with Pr, Nd or a noble gas.", "properties": {"valence offset": {"bar": "missed, with a mean error in a change of 0.92 eV, against a bar of 0.35 and 1.76 for predicting no change", "least_change_taken_as_resolved": "0.95 eV"}, "conduction offset": {"bar": "missed, with a mean error in a change of 0.70 eV, against a bar of 0.35 and 1.42 for predicting no change", "least_change_taken_as_resolved": "0.95 eV"}}}, "known_limit": "Our DFT code often warns that a k-mesh, which is shifted off Γ, lacks the crystal's symmetry. For 107 bulk crystals with that warning, the HSE06 gaps were within 0.1 eV of VASP's. Its effect on the slabs is untested.", "warnings": ["HSE06 can miss a magnet's gap by over 1 eV. It makes those of iron(III)'s and chromium(III)'s oxides too wide, and those of manganese(II)'s compounds too narrow.", "Nothing tests how far the two crystals would react in time, or whether this interface could be grown. Other faces, endings or oxygen contents can give very different values."], "caution": "Some of these results are doubtful; see the notes after them.", "substrate": {"formula": "NiTiO3", "space_group": "R-3", "lattice_lengths_A": [5.018, 5.018, 13.658], "face": "(0001)", "cells_in_the_ending": 1, "outer_planes_before_relaxing": "Ni, O₃ at 0.9 Å, Ti at 1.7 Å, Ti at 2.4 Å", "on_the_relaxed_bare_face": "each element's outermost atom lies at a depth of 0.0 Å for Ni, 0.5 Å for O and 1.3 Å for Ti", "hse06_gap_eV": 4.16, "r2scan_rvv10_gap_without_spin_orbit_coupling_eV": 2.34, "spin_orbit_coupling_included": false, "bare_ionisation_energy_eV": 6.53, "bare_electron_affinity_eV": 2.37}, "film": {"formula": "Sb2Te3", "space_group": "R-3m", "lattice_lengths_A": [4.282, 4.282, 31.137], "face": "(0001)", "cells_in_the_ending": 1, "outer_planes_before_relaxing": "Te, Sb at 1.7 Å", "on_the_relaxed_bare_face": "each element's outermost atom lies at a depth of 0.0 Å for Te and 1.7 Å for Sb", "note": "The lattice lengths are the unstrained crystal's, and the bare levels the strained film's.", "hse06_gap_eV": null, "r2scan_rvv10_gap_without_spin_orbit_coupling_eV": 0.32, "spin_orbit_coupling_included": true, "bare_ionisation_energy_eV": null, "bare_electron_affinity_eV": null}, "fit": "4 cells of Sb₂Te₃(0001) on 3 of NiTiO₃(0001), with [2-1-10] along [10-10], in 65.4 Å² and 180 atoms; the film is strained by +1.5% and +1.5% in the plane and −1.8% along its normal", "values": {"valence_offset_eV": null, "conduction_offset_eV": null, "work_of_separation_J_per_m2": 0.47, "shortest_distance_across_A": 2.91, "interface_dipole_eV": -0.43, "alignment": null}, "standard_errors": {}, "definitions": {"valence_offset_eV": "The film's valence edge less the substrate's.", "conduction_offset_eV": "The film's conduction edge less the substrate's.", "work_of_separation_J_per_m2": "The energy to part the interface into two relaxed slabs, with the film still strained.", "shortest_distance_across_A": "The shortest distance between an atom of the substrate and one of the film.", "interface_dipole_eV": "How far joining raises the film's levels against the substrate's, from where a common vacuum level puts them."}, "search": ["the learned potential PET-MAD, with D3's dispersion, relaxed 32 placings, and has a work of separation of 0.49 J/m² for this one", "NiTiO₃ ends, before relaxing and in one cell of its face, in Ni, O₃ at 0.9 Å, Ti at 1.7 Å, Ti at 2.4 Å", "Sb₂Te₃ ends, before relaxing and in one cell of its face, in Te, Sb at 1.7 Å", "the potential has no spin, and was given Mg in place of Ni"], "other_endings": [], "bonding": "shortest distance across 2.91 Å (Te–Ni, the film's atom first); contacts within 1.17 times their covalent radii and 0.7 Å of both atoms' shortest: Te–Ni 4.6 per nm² at 2.91–2.94 Å", "magnetism": ["bulk NiTiO₃ is antiferromagnetic, with 1.6 µB on Ni, which came lowest from 8 collinear starts in VASP's r²SCAN before it was relaxed, by 3 meV for each magnetic atom; longer and non-collinear orders weren't tried, and the real crystal's may differ", "in our DFT code's spheres, which differ from VASP's, its magnetic atoms nearest the interface have 1.5 µB on Ni, against 1.5 µB on Ni at the bare face; inside the slab they have 1.6 µB on Ni", "NiTiO₃'s cells are counted as magnetic ones, and its slab's moments needn't cancel", "with spins started as in the bulk, the joined cell has 0.0 µB, and its parts 0.0"], "moments_of_the_structures_atoms_bohr_magnetons": [1.55, 0.08, 0.08, 0.08, 0.01, -0.04, -0.07, -0.07, -0.07, -1.62, -1.63, -0.07, -0.07, -0.07, -0.04, 0.05, 0.07, 0.07, 0.07, 1.62, 1.62, 0.07, 0.07, 0.07, 0.05, -0.04, -0.07, -0.07, -0.07, -1.62, -1.62, -0.07, -0.07, -0.07, -0.04, 0.01, 0.08, 0.08, 0.08, 1.51, 1.55, 0.08, 0.08, 0.08, 0.01, -0.04, -0.07, -0.07, -0.07, -1.62, -1.63, -0.07, -0.07, -0.07, -0.04, 0.05, 0.07, 0.07, 0.07, 1.62, 1.62, 0.07, 0.07, 0.07, 0.05, -0.04, -0.07, -0.07, -0.07, -1.62, -1.62, -0.07, -0.07, -0.07, -0.04, 0.01, 0.08, 0.08, 0.08, 1.51, 1.55, 0.08, 0.08, 0.08, 0.01, -0.04, -0.07, -0.07, -0.07, -1.62, -1.63, -0.07, -0.07, -0.07, -0.04, 0.05, 0.07, 0.07, 0.07, 1.62, 1.62, 0.07, 0.07, 0.07, 0.05, -0.04, -0.07, -0.07, -0.07, -1.62, -1.62, -0.07, -0.07, -0.07, -0.04, 0.01, 0.08, 0.08, 0.08, 1.51, -0.0, -0.0, -0.0, -0.0, 0.0, -0.0, -0.0, 0.0, -0.0, 0.0, -0.0, -0.0, 0.0, -0.0, 0.01, -0.0, -0.0, 0.0, -0.0, 0.0, -0.0, -0.0, -0.0, -0.0, 0.0, -0.0, -0.0, 0.0, -0.0, 0.0, -0.0, -0.0, -0.0, -0.0, 0.0, -0.0, -0.0, -0.0, -0.0, 0.0, -0.0, -0.0, 0.0, -0.0, 0.01, -0.0, -0.0, -0.0, -0.0, 0.0, -0.0, -0.0, 0.0, -0.0, 0.0, -0.0, -0.0, 0.0, -0.0, 0.01], "structure": {"cell_A": [[7.528, 4.346, 0.0], [-7.528, 4.346, 0.0], [0.0, 0.0, 60.48]], "symbols": "Ni O O O Ti Ti O O O Ni Ni O O O Ti Ti O O O Ni Ni O O O Ti Ti O O O Ni Ni O O O Ti Ti O O O Ni Ni O O O Ti Ti O O O Ni Ni O O O Ti Ti O O O Ni Ni O O O Ti Ti O O O Ni Ni O O O Ti Ti O O O Ni Ni O O O Ti Ti O O O Ni Ni O O O Ti Ti O O O Ni Ni O O O Ti Ti O O O Ni Ni O O O Ti Ti O O O Ni Te Sb Te Sb Te Te Sb Te Sb Te Te Sb Te Sb Te Te Sb Te Sb Te Te Sb Te Sb Te Te Sb Te Sb Te Te Sb Te Sb Te Te Sb Te Sb Te Te Sb Te Sb Te Te Sb Te Sb Te Te Sb Te Sb Te Te Sb Te Sb Te", "substrate_atoms": 120, "positions_from_the_learned_potential_A": [[-0.0, 5.8, 6.63], [-3.39, 3.08, 6.98], [1.85, 5.75, 6.98], [-5.99, 4.21, 6.98], [2.51, 7.24, 7.82], [2.51, 4.35, 8.32], [-4.18, 4.21, 9.19], [3.23, 5.86, 9.19], [0.95, 7.32, 9.19], [-0.0, 5.8, 10.15], [-5.02, 2.9, 10.68], [-0.82, 4.49, 11.62], [-0.72, 7.16, 11.62], [1.54, 5.74, 11.62], [0.0, 8.69, 12.41], [-0.0, 5.79, 13.03], [-1.69, 5.65, 13.82], [0.72, 7.33, 13.82], [0.97, 4.4, 13.82], [2.51, 7.24, 14.77], [2.51, 4.35, 15.22], [1.69, 5.94, 16.17], [-5.74, 4.26, 16.17], [-3.48, 2.84, 16.17], [0.0, 5.79, 16.96], [2.51, 7.24, 17.58], [0.82, 7.1, 18.38], [0.72, 4.43, 18.38], [-1.54, 5.85, 18.38], [7.53, 4.35, 19.33], [0.0, 5.79, 19.88], [-3.37, 3.04, 20.8], [1.81, 5.74, 20.8], [-5.97, 4.25, 20.8], [-5.02, 2.9, 21.7], [2.52, 4.35, 22.17], [-4.15, 4.2, 23.01], [3.21, 5.84, 23.01], [0.94, 7.34, 23.02], [-0.01, 5.77, 23.56], [2.51, 1.45, 6.63], [-0.88, 7.43, 6.98], [-3.17, 5.75, 6.98], [4.05, 4.21, 6.98], [5.02, 2.9, 7.82], [-2.51, 4.35, 8.32], [5.86, 4.21, 9.19], [-1.79, 5.86, 9.19], [3.46, 2.97, 9.19], [2.51, 1.45, 10.15], [5.02, 2.9, 10.68], [-5.84, 4.49, 11.62], [1.79, 2.81, 11.62], [-3.48, 5.74, 11.62], [2.51, 4.35, 12.41], [2.51, 1.45, 13.03], [0.82, 1.31, 13.82], [3.23, 2.98, 13.82], [-4.05, 4.4, 13.82], [-2.51, 7.24, 14.77], [-2.51, 4.35, 15.22], [-3.33, 5.94, 16.17], [4.3, 4.26, 16.17], [-0.97, 7.19, 16.17], [-5.02, 5.79, 16.96], [5.02, 2.9, 17.58], [3.33, 2.76, 18.38], [-4.3, 4.43, 18.38], [0.97, 1.51, 18.38], [2.51, 4.35, 19.33], [2.5, 1.45, 19.88], [-0.85, 7.39, 20.78], [-3.21, 5.73, 20.77], [4.06, 4.26, 20.77], [5.02, 2.9, 21.66], [-2.52, 4.35, 22.17], [5.88, 4.19, 22.96], [-1.83, 5.85, 22.97], [3.47, 3.0, 22.96], [2.49, 1.47, 23.55], [5.02, 5.8, 6.63], [1.62, 3.08, 6.98], [-0.66, 1.4, 6.98], [-0.97, 4.21, 6.98], [-0.0, 2.9, 7.82], [-0.0, 8.69, 8.32], [0.84, 4.21, 9.19], [0.72, 1.51, 9.19], [-1.56, 2.97, 9.19], [-2.51, 1.45, 10.15], [-0.0, 2.9, 10.68], [4.2, 4.49, 11.62], [-3.23, 2.81, 11.62], [-0.97, 1.39, 11.62], [-2.51, 4.35, 12.41], [-2.51, 1.45, 13.03], [3.33, 5.65, 13.82], [-1.79, 2.98, 13.82], [5.99, 4.4, 13.82], [0.0, 2.9, 14.77], [7.53, 4.35, 15.22], [-0.82, 1.59, 16.17], [-0.72, 4.26, 16.17], [1.54, 2.84, 16.17], [-2.51, 1.45, 16.96], [-0.0, 2.9, 17.58], [-1.69, 2.76, 18.38], [5.74, 4.43, 18.38], [3.48, 5.85, 18.38], [-2.51, 4.35, 19.33], [-2.51, 1.45, 19.88], [1.65, 3.05, 20.8], [-0.69, 1.39, 20.79], [-0.96, 4.25, 20.79], [-0.0, 2.9, 21.69], [0.0, 8.68, 22.17], [0.89, 4.18, 23.02], [0.66, 1.48, 23.02], [-1.55, 3.03, 23.02], [-2.48, 1.45, 23.55], [-6.25, 5.02, 53.85], [-3.74, 5.03, 52.18], [2.53, 2.85, 50.23], [-2.49, 7.2, 48.29], [-3.74, 5.02, 46.62], [2.53, 2.85, 43.67], [-6.25, 5.02, 41.99], [-3.74, 5.02, 40.05], [2.53, 2.85, 38.1], [-2.49, 7.2, 36.43], [-3.74, 5.02, 33.47], [2.53, 2.85, 31.8], [-6.22, 5.03, 29.85], [-3.83, 5.03, 27.94], [2.5, 2.79, 26.28], [1.28, 5.02, 53.85], [3.79, 5.03, 52.18], [2.53, 7.2, 50.23], [-2.49, 2.85, 48.29], [3.79, 5.02, 46.62], [2.53, 7.2, 43.67], [1.28, 5.02, 41.99], [3.79, 5.02, 40.05], [2.53, 7.2, 38.1], [-2.49, 2.85, 36.43], [3.79, 5.02, 33.47], [2.53, 7.2, 31.8], [1.26, 5.05, 29.84], [3.85, 5.11, 27.93], [2.54, 7.2, 26.23], [-2.48, 7.2, 53.85], [0.03, 7.2, 52.18], [6.3, 5.02, 50.23], [-6.25, 5.02, 48.29], [0.02, 7.2, 46.62], [6.3, 5.02, 43.67], [-2.48, 7.2, 41.99], [0.02, 7.2, 40.05], [6.3, 5.02, 38.1], [-6.25, 5.02, 36.43], [0.02, 7.2, 33.47], [6.3, 5.02, 31.8], [-2.48, 7.2, 29.84], [0.07, 7.11, 27.94], [-1.27, 0.75, 26.27], [-2.48, 2.85, 53.85], [0.03, 2.85, 52.18], [-1.23, 5.02, 50.23], [1.28, 5.02, 48.29], [0.02, 2.85, 46.62], [-1.23, 5.02, 43.67], [-2.48, 2.85, 41.99], [0.02, 2.85, 40.05], [-1.23, 5.02, 38.1], [1.28, 5.02, 36.43], [0.02, 2.85, 33.47], [-1.23, 5.02, 31.8], [-2.5, 2.82, 29.85], [0.02, 2.85, 27.9], [-1.16, 5.03, 26.28]], "relaxed_positions_A": [[-0.0, 5.8, 6.63], [-3.39, 3.08, 6.98], [1.85, 5.75, 6.98], [-5.99, 4.21, 6.98], [2.51, 7.24, 7.82], [2.51, 4.35, 8.32], [-4.18, 4.21, 9.19], [3.23, 5.86, 9.19], [0.95, 7.32, 9.19], [-0.0, 5.8, 10.15], [-5.02, 2.9, 10.68], [-0.82, 4.49, 11.62], [-0.72, 7.16, 11.62], [1.54, 5.74, 11.62], [0.0, 8.69, 12.41], [0.0, 5.79, 13.03], [-1.69, 5.65, 13.82], [0.72, 7.33, 13.82], [0.97, 4.4, 13.82], [2.51, 7.24, 14.77], [2.51, 4.35, 15.22], [1.69, 5.94, 16.17], [-5.74, 4.26, 16.17], [-3.48, 2.84, 16.17], [0.0, 5.79, 16.96], [2.51, 7.24, 17.58], [0.82, 7.1, 18.38], [0.72, 4.43, 18.38], [-1.54, 5.85, 18.38], [7.53, 4.35, 19.34], [0.0, 5.79, 19.78], [-3.35, 3.03, 20.75], [1.79, 5.73, 20.75], [-5.97, 4.27, 20.75], [-5.02, 2.9, 21.62], [2.51, 4.35, 22.11], [-4.18, 4.25, 22.94], [3.26, 5.84, 22.94], [0.92, 7.29, 22.94], [-0.01, 5.79, 23.52], [2.51, 1.45, 6.63], [-0.88, 7.43, 6.98], [-3.17, 5.75, 6.98], [4.05, 4.21, 6.98], [5.02, 2.9, 7.82], [-2.51, 4.35, 8.32], [5.86, 4.21, 9.19], [-1.79, 5.86, 9.19], [3.46, 2.97, 9.19], [2.51, 1.45, 10.15], [5.02, 2.9, 10.68], [-5.84, 4.49, 11.62], [1.79, 2.81, 11.62], [-3.48, 5.74, 11.62], [2.51, 4.35, 12.41], [2.51, 1.45, 13.03], [0.82, 1.31, 13.82], [3.23, 2.98, 13.82], [-4.05, 4.4, 13.82], [-2.51, 7.24, 14.77], [-2.51, 4.35, 15.22], [-3.33, 5.94, 16.17], [4.3, 4.26, 16.17], [-0.97, 7.19, 16.17], [-5.02, 5.79, 16.96], [5.02, 2.9, 17.58], [3.33, 2.76, 18.38], [-4.3, 4.43, 18.38], [0.97, 1.51, 18.38], [2.51, 4.35, 19.34], [2.51, 1.45, 19.78], [-0.83, 7.38, 20.73], [-3.23, 5.72, 20.73], [4.06, 4.28, 20.73], [5.02, 2.9, 21.59], [-2.51, 4.35, 22.11], [5.86, 4.22, 22.91], [-1.78, 5.85, 22.91], [3.45, 2.96, 22.91], [2.51, 1.46, 23.52], [5.02, 5.8, 6.63], [1.62, 3.08, 6.98], [-0.66, 1.4, 6.98], [-0.97, 4.21, 6.98], [-0.0, 2.9, 7.82], [-0.0, 8.69, 8.32], [0.84, 4.21, 9.19], [0.72, 1.51, 9.19], [-1.56, 2.97, 9.19], [-2.51, 1.45, 10.15], [-0.0, 2.9, 10.68], [4.2, 4.49, 11.62], [-3.23, 2.81, 11.62], [-0.97, 1.39, 11.62], [-2.51, 4.35, 12.41], [-2.51, 1.45, 13.03], [3.33, 5.65, 13.82], [-1.79, 2.98, 13.82], [5.99, 4.4, 13.82], [0.0, 2.9, 14.77], [7.53, 4.35, 15.22], [-0.82, 1.59, 16.17], [-0.72, 4.26, 16.17], [1.54, 2.84, 16.17], [-2.51, 1.45, 16.96], [0.0, 2.9, 17.58], [-1.69, 2.76, 18.38], [5.74, 4.43, 18.38], [3.48, 5.85, 18.38], [-2.51, 4.34, 19.34], [-2.51, 1.45, 19.78], [1.66, 3.03, 20.75], [-0.71, 1.39, 20.75], [-0.95, 4.27, 20.75], [0.0, 2.9, 21.63], [0.0, 8.69, 22.11], [0.86, 4.23, 22.96], [0.73, 1.48, 22.95], [-1.59, 2.97, 22.96], [-2.49, 1.44, 23.51], [-6.25, 5.03, 53.77], [-3.74, 5.03, 52.1], [2.53, 2.86, 50.15], [-2.49, 7.2, 48.21], [-3.75, 5.03, 46.54], [2.53, 2.86, 43.58], [-6.25, 5.03, 41.91], [-3.74, 5.03, 39.96], [2.53, 2.86, 38.02], [-2.49, 7.2, 36.35], [-3.75, 5.03, 33.39], [2.53, 2.86, 31.72], [-6.22, 5.03, 29.76], [-3.84, 5.03, 27.82], [2.51, 2.8, 26.1], [1.28, 5.03, 53.77], [3.79, 5.03, 52.1], [2.53, 7.2, 50.15], [-2.49, 2.86, 48.21], [3.78, 5.03, 46.54], [2.53, 7.2, 43.58], [1.27, 5.03, 41.91], [3.78, 5.03, 39.96], [2.53, 7.2, 38.02], [-2.49, 2.86, 36.35], [3.78, 5.03, 33.39], [2.53, 7.2, 31.72], [1.26, 5.05, 29.76], [3.83, 5.1, 27.81], [2.54, 7.2, 26.1], [-2.49, 7.2, 53.77], [0.02, 7.2, 52.1], [6.29, 5.03, 50.15], [-6.25, 5.03, 48.21], [0.02, 7.2, 46.54], [6.29, 5.03, 43.58], [-2.49, 7.2, 41.91], [0.02, 7.2, 39.96], [6.29, 5.03, 38.02], [-6.25, 5.03, 36.35], [0.02, 7.2, 33.39], [6.29, 5.03, 31.72], [-2.48, 7.2, 29.78], [0.05, 7.13, 27.81], [-1.26, 0.74, 26.09], [-2.49, 2.86, 53.77], [0.02, 2.86, 52.1], [-1.24, 5.03, 50.15], [1.27, 5.03, 48.21], [0.02, 2.86, 46.54], [-1.24, 5.03, 43.58], [-2.49, 2.86, 41.91], [0.02, 2.86, 39.96], [-1.24, 5.03, 38.02], [1.27, 5.03, 36.35], [0.02, 2.86, 33.39], [-1.23, 5.03, 31.72], [-2.49, 2.83, 29.76], [0.02, 2.86, 27.74], [-1.15, 5.03, 26.09]], "largest_force_eV_per_A": 0.078}, "notes_on_the_results": {"warnings": ["Over the whole zone, and with spin–orbit coupling, HSE06 leaves Sb₂Te₃ next to no gap, so it has no band edges to line up."], "why_null": "Values of hse06_gap_eV, bare_ionisation_energy_eV, bare_electron_affinity_eV, valence_offset_eV, conduction_offset_eV and alignment that aren't known to be sound are left out."}, "run_times": ["structure search with the learned potential PET-MAD and D3 (180 atoms): 314 s on 16 vCPUs (AMD EPYC).", "r²SCAN+rVV10 potentials and edges of a bulk crystal in our DFT code, 2 runs (5 to 20 atoms): 5 to 50 s each on 16 vCPUs (AMD EPYC, Intel Xeon).", "HSE06 band edges of a bulk crystal in our DFT code (20 atoms): 26 s on 60 vCPUs (Intel Xeon).", "HSE06 band edges of a bulk crystal in our DFT code (5 atoms): 10 s on 16 vCPUs (AMD EPYC).", "r²SCAN+rVV10 relaxation of a slab in our DFT code, 3 runs (60 to 180 atoms): 55 to 3,347 s each on 16 vCPUs (AMD EPYC, Intel Xeon).", "r²SCAN+rVV10 single point of a slab in our DFT code (180 atoms): 936 s on 60 vCPUs (Intel Xeon).", "r²SCAN+rVV10 single point of a slab in our DFT code, 2 runs (60 to 120 atoms): 83 to 241 s each on 16 vCPUs (AMD EPYC, Intel Xeon).", "HSE06 band edges of NiTiO₃, at listed points and over the zone, in our DFT code (20 atoms): 36 s on 16 vCPUs (AMD EPYC).", "HSE06 band edges of Sb₂Te₃, at listed points and over the zone, in our DFT code (5 atoms): 10 s on 16 vCPUs (AMD EPYC).", "HSE06 band edges of Sb₂Te₃ over the zone, without and with spin–orbit coupling, each started from r²SCAN, in our DFT code (5 atoms): 398 s on 16 vCPUs (Intel Xeon)."]}